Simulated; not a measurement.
{"series": "Reactions of Hf(N(CH3)2)4 in the gas: exchange at Hf–N(CH3)2", "what_changes": "the other molecule", "about": "These values are gathered from the members' own records, and the series may have further members that aren't given here. A pair of members is compared in the methods that have both. The methods disagree on it if two put it in opposite orders, each by more than any stated margin, and it's otherwise too close to tell if one is within that margin. Signs are counted likewise. A percentage is null where the mean size is within the margin. Agreement between methods doesn't show that they're right.", "quantities": [{"quantity": "the reaction's enthalpy at 298 K, in kJ/mol", "methods_and_checks": ["Single points in def2-TZVPD in PySCF, on ωB97X-D3(BJ) structures (or in a few cases ωB97X-V's) that the learned potential OrbMol-v2 proposed, with harmonic thermal terms. Each is one reaction of free molecules in the gas, which was listed by rule, and the pair may react faster in another way. Against measurements on small molecules, ωB97M-V missed three of our five marks. Its reaction enthalpies are off by 7 kJ/mol on average (8%) in 27 cases with no transition metal, which passed, and by 20 (24%) in 14 with one, which missed. Its 16 rates of abstraction are off threefold on average, which passed. Its 12 other rates are off twentyfold, and their changes between like cases by 106%, which missed. The worst are its only two of transition metals: Ti(NMe2)4 with NH3 is ten million times too slow, for no known reason, and Fe(CO)4 with H2, which changes spin, 20,000 times too fast. Its 20 activation energies are off by 7 kJ/mol (42%), which missed. In that order CCSD(T), which lacks that Ti case, is off by 6%, 16%, elevenfold, eightfold and 21%. Four more cases have no calculated rate. Nearly all the rates are of silanes and germanes, and none is of Mo, W, Ru, Rh or Ir, nor of an exchange between centres, a silylation, an addition to an oxo or a transfer of O."], "members": [{"member": "Hf(N(CH3)2)4 + (CH3)2NNH2 → Hf(CH3N(CH3)NH)(N(CH3)2)3 + HN(CH3)2", "note": "Its own record has doubts.", "ωB97M-V": -40.5, "PW6B95-D3(BJ)": -38.7, "PBE0-D3(BJ)": -33.0, "r²SCAN-D4": -35.2}, {"member": "Hf(N(CH3)2)4 + (CH3)3CNH2 → Hf((CH3)3CNH)(N(CH3)2)3 + HN(CH3)2", "ωB97M-V": -4.3, "PW6B95-D3(BJ)": -5.2, "PBE0-D3(BJ)": -1.7, "r²SCAN-D4": -0.8}, {"member": "Hf(N(CH3)2)4 + Al(C2H5)3 → Hf(N(CH3)2)3(C2H5) + Al(N(CH3)2)(C2H5)2", "note": "Its own record has doubts.", "ωB97M-V": 6.3, "PW6B95-D3(BJ)": 4.3, "PBE0-D3(BJ)": 8.8, "r²SCAN-D4": 6.6}, {"member": "Hf(N(CH3)2)4 + Al(CH3)2Cl → Hf(N(CH3)2)3Cl + Al(N(CH3)2)(CH3)2", "note": "Its own record has doubts.", "ωB97M-V": -42.3, "PW6B95-D3(BJ)": -44.0, "PBE0-D3(BJ)": -41.3, "r²SCAN-D4": -44.9}, {"member": "Hf(N(CH3)2)4 + Al(CH3)3 → Hf(N(CH3)2)3(CH3) + Al(N(CH3)2)(CH3)2", "note": "Its own record has doubts.", "ωB97M-V": 2.7, "PW6B95-D3(BJ)": 2.6, "PBE0-D3(BJ)": 6.0, "r²SCAN-D4": 3.0}, {"member": "Hf(N(CH3)2)4 + AlCl3 → Hf(N(CH3)2)3Cl + Al(N(CH3)2)Cl2", "note": "Its own record has doubts.", "ωB97M-V": -65.6, "PW6B95-D3(BJ)": -67.8, "PBE0-D3(BJ)": -65.5, "r²SCAN-D4": -67.4}, {"member": "Hf(N(CH3)2)4 + AlH(CH3)2 → HfH(N(CH3)2)3 + Al(N(CH3)2)(CH3)2", "note": "Its own record has doubts.", "ωB97M-V": -4.2, "PW6B95-D3(BJ)": -3.0, "PBE0-D3(BJ)": -0.2, "r²SCAN-D4": -3.6}, {"member": "Hf(N(CH3)2)4 + AlH3 → HfH(N(CH3)2)3 + AlH2(N(CH3)2)", "note": "Its own record has doubts.", "ωB97M-V": -6.5, "PW6B95-D3(BJ)": -6.4, "PBE0-D3(BJ)": -3.6, "r²SCAN-D4": -7.6}, {"member": "Hf(N(CH3)2)4 + AlI3 → Hf(N(CH3)2)3I + Al(N(CH3)2)I2", "note": "Its own record has doubts.", "ωB97M-V": -70.8, "PW6B95-D3(BJ)": -71.0, "PBE0-D3(BJ)": -67.7, "r²SCAN-D4": -70.1}, {"member": "Hf(N(CH3)2)4 + BCl3 → Hf(N(CH3)2)3Cl + BCl2N(CH3)2", "note": "Its own record has doubts.", "ωB97M-V": -183.9, "PW6B95-D3(BJ)": -186.2, "PBE0-D3(BJ)": -183.0, "r²SCAN-D4": -183.2}, {"member": "Hf(N(CH3)2)4 + BH3 → HfH(N(CH3)2)3 + BH2N(CH3)2", "note": "Its own record has doubts.", "ωB97M-V": -75.9, "PW6B95-D3(BJ)": -78.9, "PBE0-D3(BJ)": -76.6, "r²SCAN-D4": -75.6}, {"member": "Hf(N(CH3)2)4 + CH3CH(CH3)OH → Hf(CH3CH(CH3)O)(N(CH3)2)3 + HN(CH3)2", "note": "Its own record has doubts.", "ωB97M-V": -76.0, "PW6B95-D3(BJ)": -75.6, "PBE0-D3(BJ)": -71.9, "r²SCAN-D4": -76.1}, {"member": "Hf(N(CH3)2)4 + CH3OH → Hf(N(CH3)2)3(CH3O) + HN(CH3)2", "note": "Its own record has doubts.", "ωB97M-V": -71.7, "PW6B95-D3(BJ)": -71.2, "PBE0-D3(BJ)": -67.7, "r²SCAN-D4": -73.2}, {"member": "Hf(N(CH3)2)4 + H2O2 → Hf(N(CH3)2)3(OOH) + HN(CH3)2", "note": "Its own record has doubts.", "ωB97M-V": -80.7, "PW6B95-D3(BJ)": -79.6, "PBE0-D3(BJ)": -73.6, "r²SCAN-D4": -85.4}, {"member": "Hf(N(CH3)2)4 + HCOOH → Hf(N(CH3)2)3(HCOO) + HN(CH3)2", "ωB97M-V": -110.8, "PW6B95-D3(BJ)": -109.9, "PBE0-D3(BJ)": -100.1, "r²SCAN-D4": -109.2}, {"member": "Hf(N(CH3)2)4 + HCl → Hf(N(CH3)2)3Cl + HN(CH3)2", "ωB97M-V": -115.9, "PW6B95-D3(BJ)": -119.5, "PBE0-D3(BJ)": -117.4, "r²SCAN-D4": -119.6}, {"member": "Hf(N(CH3)2)4 + HI → Hf(N(CH3)2)3I + HN(CH3)2", "ωB97M-V": -109.3, "PW6B95-D3(BJ)": -116.0, "PBE0-D3(BJ)": -114.9, "r²SCAN-D4": -111.8}, {"member": "Hf(N(CH3)2)4 + N2H4 → Hf(N(CH3)2)3(NH2NH) + HN(CH3)2", "note": "Its own record has doubts.", "ωB97M-V": -29.1, "PW6B95-D3(BJ)": -27.1, "PBE0-D3(BJ)": -24.3, "r²SCAN-D4": -27.6}, {"member": "Hf(N(CH3)2)4 + Si2H6 → Hf(N(CH3)2)3(SiH3) + SiH3N(CH3)2", "ωB97M-V": 32.0, "PW6B95-D3(BJ)": 31.8, "PBE0-D3(BJ)": 35.7, "r²SCAN-D4": 37.9}, {"member": "Hf(N(CH3)2)4 + Si2H6 → HfH(N(CH3)2)3 + CH3N(CH3)SiH2SiH3", "ωB97M-V": 50.7, "PW6B95-D3(BJ)": 53.3, "PBE0-D3(BJ)": 55.1, "r²SCAN-D4": 57.0}, {"member": "Hf(N(CH3)2)4 + SiCl4 → Hf(N(CH3)2)3Cl + SiCl3N(CH3)2", "note": "Its own record has doubts.", "ωB97M-V": -108.1, "PW6B95-D3(BJ)": -108.7, "PBE0-D3(BJ)": -106.8, "r²SCAN-D4": -107.6}, {"member": "Hf(N(CH3)2)4 + SiH(CH3)3 → HfH(N(CH3)2)3 + Si(CH3)3(N(CH3)2)", "ωB97M-V": 33.8, "PW6B95-D3(BJ)": 39.5, "PBE0-D3(BJ)": 40.2, "r²SCAN-D4": 40.6}, {"member": "Hf(N(CH3)2)4 + SiH2Cl2 → Hf(N(CH3)2)3(SiHCl2) + HN(CH3)2", "note": "Its own record has doubts.", "ωB97M-V": 63.3, "PW6B95-D3(BJ)": 52.4, "PBE0-D3(BJ)": 50.1, "r²SCAN-D4": 61.9}, {"member": "Hf(N(CH3)2)4 + SiH2Cl2 → Hf(N(CH3)2)3Cl + SiH2ClN(CH3)2", "note": "Its own record has doubts.", "ωB97M-V": -96.2, "PW6B95-D3(BJ)": -97.0, "PBE0-D3(BJ)": -95.3, "r²SCAN-D4": -96.9}, {"member": "Hf(N(CH3)2)4 + SiH2Cl2 → HfH(N(CH3)2)3 + SiHCl2N(CH3)2", "ωB97M-V": 13.8, "PW6B95-D3(BJ)": 17.2, "PBE0-D3(BJ)": 18.3, "r²SCAN-D4": 19.1}, {"member": "Hf(N(CH3)2)4 + SiH2I2 → Hf(N(CH3)2)3I + SiH2IN(CH3)2", "note": "Its own record has doubts.", "ωB97M-V": -107.5, "PW6B95-D3(BJ)": -107.2, "PBE0-D3(BJ)": -104.2, "r²SCAN-D4": -106.3}, {"member": "Hf(N(CH3)2)4 + SiH4 → Hf(N(CH3)2)3(SiH3) + HN(CH3)2", "ωB97M-V": 85.2, "PW6B95-D3(BJ)": 76.5, "PBE0-D3(BJ)": 71.5, "r²SCAN-D4": 81.1}, {"member": "Hf(N(CH3)2)4 + SiHCl3 → Hf(N(CH3)2)3(SiCl3) + HN(CH3)2", "ωB97M-V": 46.4, "PW6B95-D3(BJ)": 34.6, "PBE0-D3(BJ)": 33.3, "r²SCAN-D4": 45.6}, {"member": "Hf(N(CH3)2)4 + TiCl4 → Hf(N(CH3)2)3Cl + Ti(N(CH3)2)Cl3", "ωB97M-V": -91.9, "PW6B95-D3(BJ)": -90.8, "PBE0-D3(BJ)": -90.0, "r²SCAN-D4": -88.6}, {"member": "Hf(N(CH3)2)4 + Zn(C2H5)2 → Hf(N(CH3)2)3(C2H5) + Zn(N(CH3)2)(C2H5)", "ωB97M-V": 70.5, "PW6B95-D3(BJ)": 69.4, "PBE0-D3(BJ)": 70.7, "r²SCAN-D4": 68.7}], "agreement": {"margin": 4.0, "all methods": {"on_each_member's_sign": {"agree": 26, "disagree": 0, "too_close_to_tell": 4}, "on_each_pair's_order": {"agree": 408, "disagree": 2, "too_close_to_tell": 25}}, "PW6B95-D3(BJ) against ωB97M-V": {"on_each_member's_sign": {"agree": 28, "disagree": 0, "too_close_to_tell": 2}, "on_each_pair's_order": {"agree": 413, "disagree": 1, "too_close_to_tell": 21}, "mean_difference": -1.19, "mean_absolute_difference_as_percent_of_the_mean_size": 4.1, "mean_absolute_difference_in_changes_between_members_as_percent_of_their_mean_size": 5.2}, "PBE0-D3(BJ) against ωB97M-V": {"on_each_member's_sign": {"agree": 26, "disagree": 0, "too_close_to_tell": 4}, "on_each_pair's_order": {"agree": 412, "disagree": 2, "too_close_to_tell": 21}, "mean_difference": 1.25, "mean_absolute_difference_as_percent_of_the_mean_size": 7.0, "mean_absolute_difference_in_changes_between_members_as_percent_of_their_mean_size": 7.4}, "r²SCAN-D4 against ωB97M-V": {"on_each_member's_sign": {"agree": 27, "disagree": 0, "too_close_to_tell": 3}, "on_each_pair's_order": {"agree": 416, "disagree": 0, "too_close_to_tell": 19}, "mean_difference": 0.577, "mean_absolute_difference_as_percent_of_the_mean_size": 3.7, "mean_absolute_difference_in_changes_between_members_as_percent_of_their_mean_size": 4.5}}}, {"quantity": "the enthalpy of the fastest path's highest saddle over the free reactants at 298 K, in kJ/mol", "methods_and_checks": ["Single points in def2-TZVPD in PySCF, on ωB97X-D3(BJ) structures (or in a few cases ωB97X-V's) that the learned potential OrbMol-v2 proposed, with harmonic thermal terms. Each is one reaction of free molecules in the gas, which was listed by rule, and the pair may react faster in another way. Against measurements on small molecules, ωB97M-V missed three of our five marks. Its reaction enthalpies are off by 7 kJ/mol on average (8%) in 27 cases with no transition metal, which passed, and by 20 (24%) in 14 with one, which missed. Its 16 rates of abstraction are off threefold on average, which passed. Its 12 other rates are off twentyfold, and their changes between like cases by 106%, which missed. The worst are its only two of transition metals: Ti(NMe2)4 with NH3 is ten million times too slow, for no known reason, and Fe(CO)4 with H2, which changes spin, 20,000 times too fast. Its 20 activation energies are off by 7 kJ/mol (42%), which missed. In that order CCSD(T), which lacks that Ti case, is off by 6%, 16%, elevenfold, eightfold and 21%. Four more cases have no calculated rate. Nearly all the rates are of silanes and germanes, and none is of Mo, W, Ru, Rh or Ir, nor of an exchange between centres, a silylation, an addition to an oxo or a transfer of O."], "members": [{"member": "Hf(N(CH3)2)4 + (CH3)2NNH2 → Hf(CH3N(CH3)NH)(N(CH3)2)3 + HN(CH3)2", "note": "Its own record has doubts.", "ωB97M-V": -28.9, "PW6B95-D3(BJ)": -21.7, "PBE0-D3(BJ)": -24.3, "r²SCAN-D4": -30.6}, {"member": "Hf(N(CH3)2)4 + (CH3)3CNH2 → Hf((CH3)3CNH)(N(CH3)2)3 + HN(CH3)2", "ωB97M-V": -0.4, "PW6B95-D3(BJ)": 6.0, "PBE0-D3(BJ)": -2.6, "r²SCAN-D4": -3.1}, {"member": "Hf(N(CH3)2)4 + BCl3 → Hf(N(CH3)2)3Cl + BCl2N(CH3)2", "note": "Its own record has doubts.", "ωB97M-V": -162.9, "PW6B95-D3(BJ)": -157.6, "PBE0-D3(BJ)": -149.9, "r²SCAN-D4": -147.3}, {"member": "Hf(N(CH3)2)4 + BH3 → HfH(N(CH3)2)3 + BH2N(CH3)2", "note": "Its own record has doubts.", "ωB97M-V": -108.4, "PW6B95-D3(BJ)": -119.7, "PBE0-D3(BJ)": -125.2, "r²SCAN-D4": -121.6}, {"member": "Hf(N(CH3)2)4 + CH3CH(CH3)OH → Hf(CH3CH(CH3)O)(N(CH3)2)3 + HN(CH3)2", "note": "Its own record has doubts.", "ωB97M-V": -50.4, "PW6B95-D3(BJ)": -43.7, "PBE0-D3(BJ)": -48.9, "r²SCAN-D4": -53.0}, {"member": "Hf(N(CH3)2)4 + CH3OH → Hf(N(CH3)2)3(CH3O) + HN(CH3)2", "note": "Its own record has doubts.", "ωB97M-V": -42.3, "PW6B95-D3(BJ)": -36.8, "PBE0-D3(BJ)": -41.6, "r²SCAN-D4": -46.8}, {"member": "Hf(N(CH3)2)4 + H2O2 → Hf(N(CH3)2)3(OOH) + HN(CH3)2", "note": "Its own record has doubts.", "ωB97M-V": -57.6, "PW6B95-D3(BJ)": -51.3, "PBE0-D3(BJ)": -56.4, "r²SCAN-D4": -67.3}, {"member": "Hf(N(CH3)2)4 + N2H4 → Hf(N(CH3)2)3(NH2NH) + HN(CH3)2", "note": "Its own record has doubts.", "ωB97M-V": -26.0, "PW6B95-D3(BJ)": -20.0, "PBE0-D3(BJ)": -23.6, "r²SCAN-D4": -31.2}, {"member": "Hf(N(CH3)2)4 + Si2H6 → Hf(N(CH3)2)3(SiH3) + SiH3N(CH3)2", "ωB97M-V": 42.4, "PW6B95-D3(BJ)": 27.6, "PBE0-D3(BJ)": 40.4, "r²SCAN-D4": 47.3}, {"member": "Hf(N(CH3)2)4 + Si2H6 → HfH(N(CH3)2)3 + CH3N(CH3)SiH2SiH3", "ωB97M-V": 13.4, "PW6B95-D3(BJ)": 5.5, "PBE0-D3(BJ)": 10.6, "r²SCAN-D4": 15.5}, {"member": "Hf(N(CH3)2)4 + SiCl4 → Hf(N(CH3)2)3Cl + SiCl3N(CH3)2", "note": "Its own record has doubts.", "ωB97M-V": -57.6, "PW6B95-D3(BJ)": -66.6, "PBE0-D3(BJ)": -49.8, "r²SCAN-D4": -43.4}, {"member": "Hf(N(CH3)2)4 + SiH(CH3)3 → HfH(N(CH3)2)3 + Si(CH3)3(N(CH3)2)", "ωB97M-V": 36.8, "PW6B95-D3(BJ)": 29.7, "PBE0-D3(BJ)": 40.9, "r²SCAN-D4": 44.7}, {"member": "Hf(N(CH3)2)4 + SiH2Cl2 → Hf(N(CH3)2)3(SiHCl2) + HN(CH3)2", "note": "Its own record has doubts.", "ωB97M-V": 66.0, "PW6B95-D3(BJ)": 58.8, "PBE0-D3(BJ)": 46.6, "r²SCAN-D4": 52.5}, {"member": "Hf(N(CH3)2)4 + SiH2Cl2 → Hf(N(CH3)2)3Cl + SiH2ClN(CH3)2", "note": "Its own record has doubts.", "ωB97M-V": -51.4, "PW6B95-D3(BJ)": -52.8, "PBE0-D3(BJ)": -48.4, "r²SCAN-D4": -45.2}, {"member": "Hf(N(CH3)2)4 + SiH2I2 → Hf(N(CH3)2)3I + SiH2IN(CH3)2", "note": "Its own record has doubts.", "ωB97M-V": -21.0, "PW6B95-D3(BJ)": -31.0, "PBE0-D3(BJ)": -27.3, "r²SCAN-D4": -19.0}, {"member": "Hf(N(CH3)2)4 + SiH4 → Hf(N(CH3)2)3(SiH3) + HN(CH3)2", "ωB97M-V": 110.2, "PW6B95-D3(BJ)": 101.1, "PBE0-D3(BJ)": 87.4, "r²SCAN-D4": 89.3}, {"member": "Hf(N(CH3)2)4 + SiHCl3 → Hf(N(CH3)2)3(SiCl3) + HN(CH3)2", "ωB97M-V": 45.9, "PW6B95-D3(BJ)": 39.3, "PBE0-D3(BJ)": 26.7, "r²SCAN-D4": 32.3}], "agreement": {"margin": 4.0, "all methods": {"on_each_member's_sign": {"agree": 16, "disagree": 0, "too_close_to_tell": 1}, "on_each_pair's_order": {"agree": 122, "disagree": 7, "too_close_to_tell": 7}}, "PW6B95-D3(BJ) against ωB97M-V": {"on_each_member's_sign": {"agree": 16, "disagree": 0, "too_close_to_tell": 1}, "on_each_pair's_order": {"agree": 127, "disagree": 2, "too_close_to_tell": 7}, "mean_difference": -2.41, "mean_absolute_difference_as_percent_of_the_mean_size": 13.9, "mean_absolute_difference_in_changes_between_members_as_percent_of_their_mean_size": 11.8}, "PBE0-D3(BJ) against ωB97M-V": {"on_each_member's_sign": {"agree": 16, "disagree": 0, "too_close_to_tell": 1}, "on_each_pair's_order": {"agree": 126, "disagree": 1, "too_close_to_tell": 9}, "mean_difference": -3.13, "mean_absolute_difference_as_percent_of_the_mean_size": 14.1, "mean_absolute_difference_in_changes_between_members_as_percent_of_their_mean_size": 15.3}, "r²SCAN-D4 against ωB97M-V": {"on_each_member's_sign": {"agree": 16, "disagree": 0, "too_close_to_tell": 1}, "on_each_pair's_order": {"agree": 126, "disagree": 2, "too_close_to_tell": 8}, "mean_difference": -2.04, "mean_absolute_difference_as_percent_of_the_mean_size": 15.2, "mean_absolute_difference_in_changes_between_members_as_percent_of_their_mean_size": 15.6}}}]}